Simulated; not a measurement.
{"series": "Covers on the 1.14 nm (100) film of Rh (fcc)", "what_changes": "the element on its upper face, at 6.9 atoms per nm²", "about": "These values are gathered from the members' own records, and the series may have further members that aren't given here. A pair of members is compared in the methods that have both. The methods disagree on it if two put it in opposite orders, each by more than any stated margin, and it's otherwise too close to tell if one is within that margin. Signs are counted likewise. A percentage is null where the mean size is within the margin. Agreement between methods doesn't show that they're right.", "quantities": [{"quantity": "the change in the ballistic conductance along [011], in % of the bare film's", "methods_and_checks": ["Plane-wave DFT in VASP, for perfect, free-standing cuts through the crystal, relaxed in r²SCAN, and scaled to each other method's lattice. The cover has one atom in every 2 repeats of the bare film, or 6.9 per nm². It's perfectly ordered, so it changes the bands but scatters nothing. Its atoms lie 3.8 Å apart, in rows that are 3.8 Å apart and run at 45° to [011] and 0° to [001]. Sizes are nominal. The ballistic conductance counts the open channels at 300 K, and isn't a resistivity. It hasn't been checked against measurements."], "members": [{"member": "Cl", "note": "It has moments in r²SCAN, unlike the bulk in these runs. r²SCAN tends to overestimate a metal's moments, so they may be too large or spurious. The methods differ by over half on the largest moment, which is part of their spread.", "r²SCAN": -31.0, "PBEsol": -26.0, "RPBE": -27.0}, {"member": "F", "r²SCAN": -29.0, "PBEsol": -28.0, "RPBE": -28.0}, {"member": "H", "r²SCAN": -21.0, "PBEsol": -22.0, "RPBE": -22.0}, {"member": "N", "r²SCAN": -22.0, "PBEsol": -22.0, "RPBE": -22.0}, {"member": "O", "r²SCAN": -29.0, "PBEsol": -28.0, "RPBE": -28.0}], "agreement": {"margin": 3.0, "all methods": {"on_each_member's_sign": {"agree": 5, "disagree": 0}, "on_each_pair's_order": {"agree": 6, "disagree": 0, "too_close_to_tell": 4}}, "PBEsol against r²SCAN": {"on_each_member's_sign": {"agree": 5, "disagree": 0}, "on_each_pair's_order": {"agree": 6, "disagree": 0, "too_close_to_tell": 4}, "mean_difference": 1.2, "mean_absolute_difference_as_percent_of_the_mean_size": 6.1, "mean_absolute_difference_in_changes_between_members_as_percent_of_their_mean_size": 48.1}, "RPBE against r²SCAN": {"on_each_member's_sign": {"agree": 5, "disagree": 0}, "on_each_pair's_order": {"agree": 6, "disagree": 0, "too_close_to_tell": 4}, "mean_difference": 1.0, "mean_absolute_difference_as_percent_of_the_mean_size": 5.3, "mean_absolute_difference_in_changes_between_members_as_percent_of_their_mean_size": 40.7}}}, {"quantity": "the change in the ballistic conductance along [001], in % of the bare film's", "methods_and_checks": ["Plane-wave DFT in VASP, for perfect, free-standing cuts through the crystal, relaxed in r²SCAN, and scaled to each other method's lattice. The cover has one atom in every 2 repeats of the bare film, or 6.9 per nm². It's perfectly ordered, so it changes the bands but scatters nothing. Its atoms lie 3.8 Å apart, in rows that are 3.8 Å apart and run at 45° to [011] and 0° to [001]. Sizes are nominal. The ballistic conductance counts the open channels at 300 K, and isn't a resistivity. It hasn't been checked against measurements."], "members": [{"member": "Cl", "note": "It has moments in r²SCAN, unlike the bulk in these runs. r²SCAN tends to overestimate a metal's moments, so they may be too large or spurious. The methods differ by over half on the largest moment, which is part of their spread.", "r²SCAN": -24.0, "PBEsol": -21.0, "RPBE": -21.0}, {"member": "F", "r²SCAN": -26.0, "PBEsol": -26.0, "RPBE": -25.0}, {"member": "H", "r²SCAN": -20.0, "PBEsol": -20.0, "RPBE": -20.0}, {"member": "N", "r²SCAN": -20.0, "PBEsol": -20.0, "RPBE": -20.0}, {"member": "O", "r²SCAN": -24.0, "PBEsol": -24.0, "RPBE": -24.0}], "agreement": {"margin": 3.0, "all methods": {"on_each_member's_sign": {"agree": 5, "disagree": 0}, "on_each_pair's_order": {"agree": 4, "disagree": 0, "too_close_to_tell": 6}}, "PBEsol against r²SCAN": {"on_each_member's_sign": {"agree": 5, "disagree": 0}, "on_each_pair's_order": {"agree": 4, "disagree": 0, "too_close_to_tell": 6}, "mean_difference": 0.6, "mean_absolute_difference_as_percent_of_the_mean_size": 2.6, "mean_absolute_difference_in_changes_between_members_as_percent_of_their_mean_size": 37.5}, "RPBE against r²SCAN": {"on_each_member's_sign": {"agree": 5, "disagree": 0}, "on_each_pair's_order": {"agree": 4, "disagree": 0, "too_close_to_tell": 6}, "mean_difference": 0.8, "mean_absolute_difference_as_percent_of_the_mean_size": 3.5, "mean_absolute_difference_in_changes_between_members_as_percent_of_their_mean_size": 43.8}}}]}